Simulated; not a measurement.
{"material": "Fd-3m Si(110) on P-4m2 InGaSb₂(100) [zincblende (110)]", "family": "junctions of semiconductors and insulators", "design": {"substrate": "InGaSb2", "film": "Si", "fit": 1}, "method": "One abrupt interface between two stoichiometric slabs in vacuum, at 0 K, with the film strained to the substrate. Indices are on the axes of each space group's standard setting. Each crystal was relaxed beforehand in r²SCAN+rVV10 in VASP. The learned potential PET-MAD ranked its faces and endings, and with D3 chose the arrangement, and but for magnetic metals and some other magnets set the film's thinning and inner displacements and each slab's far face, which DFT holds as they are. r²SCAN+rVV10 in our DFT code (PAW, 480 eV, dipole correction) relaxed up to 6 Å on each side of the interface, and the same atoms of each slab alone, for up to three pairs of endings. The values are those of the pair with the highest work of separation less the cost of its two cuts, which is the potential's less what the bare slabs gain in DFT. Band edges are those of the unstrained bulk crystals in HSE06, plus any spin–orbit shift from r²SCAN in VASP, lined up by the atoms' potentials in each slab's middle, and followed to the interface along any field there.", "check_against_measurements": {"summary": "The valence offsets were compared with published measurements on 103 pairs, whatever face was measured, and the conduction offsets on 40, many of them derived from measured gaps. They were 0.91 and 0.93 eV off (root mean square). Half of the valence offsets were within 0.38 eV, but 19 missed by over 1 eV, and the worst by 3.9 eV. Sorted afterwards, those with a face that is said to be made neutral by a partly filled plane, or with a warning of a field, did no better than predicting no change, and those with a gap of over 6 eV were about 1.2 eV off. The work and the dipole are unchecked. About a fifth of the library was added after this comparison: most of its magnets, ordered alloys and semimetals, every crystal of over 24 atoms, and those with Pr, Nd or a noble gas.", "properties": {"valence offset": {"bar": "missed, with a mean error in a change of 0.92 eV, against a bar of 0.35 and 1.76 for predicting no change", "least_change_taken_as_resolved": "0.95 eV"}, "conduction offset": {"bar": "missed, with a mean error in a change of 0.70 eV, against a bar of 0.35 and 1.42 for predicting no change", "least_change_taken_as_resolved": "0.95 eV"}}}, "known_limit": "Our DFT code often warns that a k-mesh, which is shifted off Γ, lacks the crystal's symmetry. For 107 bulk crystals with that warning, the HSE06 gaps were within 0.1 eV of VASP's. Its effect on the slabs is untested.", "warnings": ["Under this face, InGaSb₂'s ordered cell has planes with unlike shares of In and Ga, where a random alloy's are alike. So its bare levels and the values belong to this ordering and ending, and needn't be the alloy's.", "InGaSb₂ is a small ordered cell, which stands for a crystal whose mixed atoms are usually disordered. Its gap and band edges may differ from a random one's by a few tenths of an eV.", "Nothing tests how far the two crystals would react in time, or whether this interface could be grown. Other faces, endings or oxygen contents can give very different values."], "caution": "Some of these results are doubtful; see the notes after them.", "substrate": {"formula": "InGaSb2", "space_group": "P-4m2", "lattice_lengths_A": [4.445, 4.445, 6.388], "face": "(100)", "cells_in_the_ending": 1, "outer_planes_before_relaxing": "GaSb, InSb at 2.2 Å", "on_the_relaxed_bare_face": "each element's outermost atom lies at a depth of 0.0 Å for Sb, 0.9 Å for Ga and 2.4 Å for In", "hse06_gap_eV": 0.11, "r2scan_rvv10_gap_without_spin_orbit_coupling_eV": 0.06, "spin_orbit_coupling_included": true, "bare_ionisation_energy_eV": 4.59, "bare_electron_affinity_eV": 4.47}, "film": {"formula": "Si", "space_group": "Fd-3m", "lattice_lengths_A": [5.431, 5.431, 5.431], "face": "(110)", "cells_in_the_ending": 1, "outer_planes_before_relaxing": "Si₂, Si₂ at 1.9 Å", "note": "The lattice lengths are the unstrained crystal's, and the bare levels the strained film's.", "hse06_gap_eV": 1.12, "r2scan_rvv10_gap_without_spin_orbit_coupling_eV": 0.72, "spin_orbit_coupling_included": false, "bare_ionisation_energy_eV": 5.59, "bare_electron_affinity_eV": 4.47}, "fit": "4 cells of Si(110) on 3 of InGaSb₂(100), with [1-10] along [011], in 85.2 Å² and 164 atoms; the film is strained by +1.9% and +0.2% in the plane and −0.4% along its normal", "values": {"valence_offset_eV": -0.42, "conduction_offset_eV": 0.59, "work_of_separation_J_per_m2": 1.59, "shortest_distance_across_A": 2.39, "interface_dipole_eV": 0.58, "alignment": "straddling (type I), with the lower conduction edge in InGaSb₂ and the higher valence edge in InGaSb₂"}, "standard_errors": {"work_of_separation_J_per_m2": 0.02, "valence_offset_eV": 0.01, "conduction_offset_eV": 0.01, "interface_dipole_eV": 0.08, "shortest_distance_across_A": 0.08}, "definitions": {"valence_offset_eV": "The film's valence edge less the substrate's.", "conduction_offset_eV": "The film's conduction edge less the substrate's.", "work_of_separation_J_per_m2": "The energy to part the interface into two relaxed slabs, with the film still strained.", "shortest_distance_across_A": "The shortest distance between an atom of the substrate and one of the film.", "interface_dipole_eV": "How far joining raises the film's levels against the substrate's, from where a common vacuum level puts them.", "standard_errors": "Rough allowances for tied endings, a field in a slab, charge in r²SCAN's bands or a semimetal's gap on the k-mesh. They aren't statistical, and leave out the method's own error."}, "search": ["the learned potential PET-MAD, with D3's dispersion, relaxed 32 placings of 2 pairs of endings, and has a work of separation of 1.55 J/m² for this one", "InGaSb₂ ends, before relaxing and in one cell of its face, in GaSb, InSb at 2.2 Å", "Si ends, before relaxing and in one cell of its face, in Si₂, Si₂ at 1.9 Å", "InGaSb₂'s indices are on its ordered cell's axes, and its (100) is the (110) face of its parent zincblende", "the far face of Si, away from the interface, is capped with hydrogen, which the count of atoms includes"], "other_endings": ["in the same DFT with InGaSb₂ ending in InSb, GaSb at 2.2 Å, which ranks 0.04 J/m² behind: valence offset −0.41 eV, conduction offset +0.60 eV, dipole +0.74 eV and work of separation 1.55 J/m², with a bare ionisation energy of 4.44 eV for InGaSb₂ and Si–In nearest across (its joined cell's furthest atom, of In, moved 0.87 Å; less sure, for states deep in a bare slab's gap)", "another pair of endings ties with the first, in this ranking or in the potential's alone, so its values could have come first"], "bonding": "shortest distance across 2.39 Å (Si–Ga, the film's atom first); contacts within 1.17 times their covalent radii and 0.7 Å of both atoms' shortest: Si–Ga 4.7 per nm² at 2.39–2.55 Å, Si–Sb 4.7 per nm² at 2.55–2.78 Å", "structure": {"cell_A": [[4.445, 6.388, 0.0], [-8.889, 6.388, 0.0], [0.0, 0.0, 57.6]], "symbols": "In Sb Ga Sb In Sb Ga Sb In Sb Ga Sb In Sb Ga Sb In Sb Ga Sb In Sb Ga Sb In Sb Ga Sb In Sb Ga Sb In Sb Ga Sb In Sb Ga Sb In Sb Ga Sb In Sb Ga Sb In Sb Ga Sb In Sb Ga Sb In Sb Ga Sb Si Si Si Si Si Si Si Si Si Si Si Si Si Si Si Si Si Si Si Si Si Si Si Si H H Si Si Si Si Si Si Si Si Si Si Si Si Si Si Si Si Si Si Si Si Si Si Si Si H H Si Si Si Si Si Si Si Si Si Si Si Si Si Si Si Si Si Si Si Si Si Si Si Si H H Si Si Si Si Si Si Si Si Si Si Si Si Si Si Si Si Si Si Si Si Si Si Si Si H H", "substrate_atoms": 60, "positions_from_the_learned_potential_A": [[-4.45, 5.94, 7.32], [-2.23, 10.85, 6.56], [-2.22, 9.63, 8.95], [-4.44, 8.14, 9.01], [-4.44, 6.39, 11.22], [-2.22, 11.07, 11.22], [-2.22, 9.58, 13.45], [-4.44, 8.1, 13.45], [-4.44, 6.39, 15.67], [-2.22, 11.07, 15.67], [-2.22, 9.58, 17.89], [-4.44, 8.1, 17.89], [-4.44, 6.39, 20.11], [-2.22, 11.07, 20.11], [-2.27, 9.59, 22.29], [-4.46, 8.1, 22.33], [-4.3, 6.28, 24.48], [-2.19, 11.15, 24.42], [-2.44, 9.78, 26.64], [-4.56, 8.25, 26.38], [-4.45, 12.33, 7.32], [2.22, 4.46, 6.56], [2.23, 3.25, 8.95], [0.0, 1.75, 9.01], [0.0, 0.0, 11.22], [2.22, 4.68, 11.22], [2.22, 3.19, 13.45], [0.0, 1.71, 13.45], [0.0, 0.0, 15.67], [2.22, 4.68, 15.67], [2.22, 3.19, 17.89], [0.0, 1.71, 17.89], [0.0, 0.0, 20.11], [2.22, 4.68, 20.11], [2.21, 3.21, 22.4], [0.01, 1.66, 22.42], [-8.86, 6.42, 24.73], [2.25, 4.69, 24.73], [1.92, 3.92, 27.3], [0.27, 1.54, 27.18], [-0.01, 5.94, 7.32], [-2.23, 4.46, 6.56], [-2.22, 3.25, 8.95], [0.0, 8.14, 9.01], [-0.0, 6.39, 11.22], [-2.22, 4.68, 11.22], [-2.22, 3.19, 13.45], [-0.0, 8.1, 13.45], [-0.0, 6.39, 15.67], [-2.22, 4.68, 15.67], [-2.22, 3.19, 17.89], [-0.0, 8.1, 17.89], [-0.0, 6.39, 20.11], [-2.22, 4.68, 20.11], [-2.21, 3.09, 22.23], [-0.04, 8.12, 22.3], [0.09, 6.4, 24.49], [-2.08, 4.61, 24.4], [-2.89, 3.64, 26.64], [-0.32, 8.22, 26.59], [-3.46, 4.72, 49.8], [-3.44, 7.08, 49.81], [-0.12, 4.71, 47.92], [-2.33, 3.89, 47.92], [-3.46, 4.7, 46.02], [-3.45, 7.08, 46.02], [-0.12, 4.7, 44.11], [-2.34, 3.89, 44.12], [-3.45, 4.7, 42.2], [-3.45, 7.08, 42.2], [-0.12, 4.7, 40.29], [-2.34, 3.89, 40.29], [-3.45, 4.7, 38.38], [-3.45, 7.08, 38.38], [-0.12, 4.7, 36.46], [-2.34, 3.89, 36.46], [-3.45, 4.7, 34.55], [-3.45, 7.08, 34.55], [-0.19, 4.71, 32.67], [-2.41, 3.91, 32.6], [-3.48, 4.7, 30.62], [-3.42, 7.07, 30.6], [0.16, 4.83, 28.8], [-2.06, 3.98, 28.84], [-2.76, 4.24, 51.04], [-4.14, 7.55, 51.04], [0.98, 1.52, 49.8], [1.01, 3.88, 49.81], [-4.57, 7.9, 47.92], [-6.78, 7.08, 47.92], [0.99, 1.51, 46.02], [1.0, 3.89, 46.02], [-4.57, 7.89, 44.11], [-6.78, 7.08, 44.12], [0.99, 1.51, 42.2], [0.99, 3.89, 42.2], [-4.57, 7.89, 40.29], [-6.78, 7.08, 40.29], [0.99, 1.51, 38.38], [0.99, 3.89, 38.38], [-4.57, 7.89, 36.46], [-6.78, 7.08, 36.46], [0.99, 1.51, 34.55], [0.99, 3.89, 34.55], [-4.49, 7.88, 32.6], [-6.7, 7.07, 32.69], [1.01, 1.5, 30.86], [0.97, 3.9, 30.82], [-4.84, 7.87, 28.87], [-7.0, 6.9, 28.93], [-7.21, 7.44, 51.04], [0.3, 4.36, 51.04], [-1.24, 7.91, 49.8], [-1.22, 10.27, 49.81], [2.1, 7.9, 47.92], [-0.11, 7.08, 47.92], [-1.23, 7.9, 46.02], [-1.23, 10.28, 46.02], [2.1, 7.89, 44.11], [-0.12, 7.08, 44.12], [-1.23, 7.89, 42.2], [-1.23, 10.27, 42.2], [2.1, 7.89, 40.29], [-0.12, 7.08, 40.29], [-1.23, 7.89, 38.38], [-1.23, 10.27, 38.38], [2.1, 7.89, 36.46], [-0.12, 7.08, 36.46], [-1.23, 7.89, 34.55], [-1.23, 10.27, 34.55], [2.05, 7.93, 32.68], [-0.16, 7.08, 32.62], [-1.17, 7.91, 30.63], [-1.3, 10.27, 30.6], [-1.89, 1.62, 28.92], [0.29, 7.18, 28.86], [-0.54, 7.44, 51.04], [-1.92, 10.75, 51.04], [3.2, 4.72, 49.8], [3.23, 7.08, 49.81], [-2.35, 11.1, 47.92], [-4.56, 10.28, 47.92], [3.21, 4.7, 46.02], [3.22, 7.08, 46.02], [-2.34, 11.09, 44.11], [-4.56, 10.27, 44.12], [3.21, 4.7, 42.2], [3.22, 7.08, 42.2], [-2.34, 11.09, 40.29], [-4.56, 10.27, 40.29], [3.21, 4.7, 38.38], [3.22, 7.08, 38.38], [-2.34, 11.09, 36.46], [-4.56, 10.27, 36.46], [3.21, 4.7, 34.55], [3.22, 7.08, 34.55], [-2.3, 11.08, 32.61], [-4.52, 10.26, 32.68], [3.14, 4.73, 30.91], [3.29, 7.08, 30.91], [-2.7, 10.93, 28.76], [-4.99, 10.23, 28.93], [-4.98, 10.63, 51.04], [2.53, 7.55, 51.04]], "relaxed_positions_A": [[-4.45, 5.94, 7.32], [-2.23, 10.85, 6.56], [-2.22, 9.63, 8.95], [-4.44, 8.14, 9.01], [-4.44, 6.39, 11.22], [-2.22, 11.07, 11.22], [-2.22, 9.58, 13.45], [-4.44, 8.1, 13.45], [-4.44, 6.39, 15.67], [-2.22, 11.07, 15.67], [-2.22, 9.58, 17.89], [-4.44, 8.1, 17.89], [-4.44, 6.39, 20.11], [-2.22, 11.07, 20.11], [-2.27, 9.6, 22.3], [-4.46, 8.09, 22.33], [-4.26, 6.28, 24.47], [-2.17, 11.17, 24.4], [-2.41, 9.79, 26.61], [-4.55, 8.25, 26.36], [-4.45, 12.33, 7.32], [2.22, 4.46, 6.56], [2.23, 3.25, 8.95], [0.0, 1.75, 9.01], [0.0, 0.0, 11.22], [2.22, 4.68, 11.22], [2.22, 3.19, 13.45], [0.0, 1.71, 13.45], [0.0, 0.0, 15.67], [2.22, 4.68, 15.67], [2.22, 3.19, 17.89], [0.0, 1.71, 17.89], [0.0, 0.0, 20.11], [2.22, 4.68, 20.11], [2.21, 3.21, 22.41], [0.01, 1.66, 22.41], [-8.86, 6.42, 24.74], [2.26, 4.67, 24.73], [1.9, 3.96, 27.32], [0.24, 1.55, 27.17], [-0.01, 5.94, 7.32], [-2.23, 4.46, 6.56], [-2.22, 3.25, 8.95], [0.0, 8.14, 9.01], [0.0, 6.39, 11.22], [-2.22, 4.68, 11.22], [-2.22, 3.19, 13.45], [0.0, 8.1, 13.45], [0.0, 6.39, 15.67], [-2.22, 4.68, 15.67], [-2.22, 3.19, 17.89], [0.0, 8.1, 17.89], [0.0, 6.39, 20.11], [-2.22, 4.68, 20.11], [-2.22, 3.09, 22.23], [-0.05, 8.11, 22.3], [0.1, 6.38, 24.48], [-2.07, 4.59, 24.39], [-2.9, 3.63, 26.64], [-0.33, 8.18, 26.59], [-3.47, 4.73, 49.82], [-3.44, 7.09, 49.83], [-0.13, 4.72, 47.94], [-2.34, 3.9, 47.94], [-3.46, 4.71, 46.04], [-3.45, 7.09, 46.04], [-0.13, 4.71, 44.13], [-2.34, 3.9, 44.14], [-3.46, 4.71, 42.22], [-3.45, 7.09, 42.22], [-0.13, 4.71, 40.31], [-2.34, 3.9, 40.31], [-3.46, 4.71, 38.4], [-3.45, 7.09, 38.4], [-0.13, 4.71, 36.48], [-2.34, 3.9, 36.48], [-3.46, 4.71, 34.57], [-3.45, 7.09, 34.57], [-0.2, 4.71, 32.68], [-2.42, 3.92, 32.61], [-3.49, 4.71, 30.62], [-3.43, 7.08, 30.6], [0.14, 4.83, 28.8], [-2.08, 3.98, 28.86], [-2.77, 4.25, 51.06], [-4.15, 7.56, 51.06], [0.98, 1.53, 49.82], [1.0, 3.89, 49.83], [-4.57, 7.91, 47.94], [-6.78, 7.09, 47.94], [0.99, 1.52, 46.04], [0.99, 3.9, 46.04], [-4.57, 7.9, 44.13], [-6.79, 7.09, 44.14], [0.99, 1.52, 42.22], [0.99, 3.9, 42.22], [-4.57, 7.9, 40.31], [-6.79, 7.09, 40.31], [0.99, 1.52, 38.4], [0.99, 3.9, 38.4], [-4.57, 7.9, 36.48], [-6.79, 7.09, 36.48], [0.99, 1.52, 34.57], [0.99, 3.9, 34.57], [-4.49, 7.89, 32.61], [-6.71, 7.08, 32.7], [1.01, 1.5, 30.86], [0.96, 3.91, 30.82], [-4.85, 7.88, 28.86], [-7.01, 6.9, 28.91], [-7.21, 7.45, 51.06], [0.3, 4.37, 51.06], [-1.25, 7.92, 49.82], [-1.22, 10.28, 49.83], [2.09, 7.91, 47.94], [-0.12, 7.09, 47.94], [-1.24, 7.91, 46.04], [-1.23, 10.29, 46.04], [2.1, 7.9, 44.13], [-0.12, 7.09, 44.14], [-1.24, 7.9, 42.22], [-1.23, 10.28, 42.22], [2.1, 7.9, 40.31], [-0.12, 7.09, 40.31], [-1.24, 7.9, 38.4], [-1.23, 10.28, 38.4], [2.1, 7.9, 36.48], [-0.12, 7.09, 36.48], [-1.24, 7.9, 34.57], [-1.23, 10.28, 34.57], [2.04, 7.93, 32.7], [-0.16, 7.09, 32.63], [-1.17, 7.92, 30.64], [-1.31, 10.28, 30.61], [-1.91, 1.62, 28.93], [0.27, 7.17, 28.87], [-0.54, 7.45, 51.06], [-1.92, 10.76, 51.06], [3.2, 4.73, 49.82], [3.22, 7.09, 49.83], [-2.35, 11.11, 47.94], [-4.56, 10.29, 47.94], [3.21, 4.71, 46.04], [3.21, 7.09, 46.04], [-2.35, 11.1, 44.13], [-4.57, 10.28, 44.14], [3.21, 4.71, 42.22], [3.21, 7.09, 42.22], [-2.35, 11.1, 40.31], [-4.57, 10.28, 40.31], [3.21, 4.71, 38.4], [3.21, 7.09, 38.4], [-2.35, 11.1, 36.48], [-4.57, 10.28, 36.48], [3.21, 4.71, 34.57], [3.21, 7.09, 34.57], [-2.31, 11.09, 32.62], [-4.52, 10.27, 32.69], [3.15, 4.73, 30.91], [3.29, 7.09, 30.92], [-2.7, 10.94, 28.74], [-4.99, 10.24, 28.91], [-4.99, 10.64, 51.06], [2.52, 7.56, 51.06]], "largest_force_eV_per_A": 0.038}, "notes_on_the_results": {"warnings": ["r²SCAN inverts InGaSb₂'s bands, at least with spin–orbit coupling, so its shifts are those of its p and s levels at Γ, which were told apart once beforehand. Its edges are less sure for that.", "Alone, the slab of Si has states deep in its gap, as a face that isn't fully reconstructed does. Its bare levels, the dipole and the work may therefore be far from a real surface's, and so may the line-up where the crystals hardly bond."]}, "run_times": ["structure search with the learned potential PET-MAD and D3 (164 atoms): 506 s on 16 vCPUs (AMD EPYC).", "r²SCAN+rVV10 potentials and edges of a bulk crystal in our DFT code, 2 runs (2 to 4 atoms): 4 to 5 s each on 16 vCPUs (AMD EPYC, Intel Xeon).", "HSE06 band edges of a bulk crystal in our DFT code, 2 runs (2 to 4 atoms): 6 s each on 16 vCPUs (AMD EPYC, Intel Xeon).", "r²SCAN+rVV10 relaxation of a slab in our DFT code, 5 runs (60 to 164 atoms): 85 to 427 s each on 16 vCPUs (Intel Xeon).", "r²SCAN+rVV10 single point of a slab in our DFT code, 5 runs (60 to 164 atoms): 62 to 181 s each on 16 vCPUs (Intel Xeon)."]}